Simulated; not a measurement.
{"series": "Paramagnetic pairs with Zn on a site of Al in wurtzite AlN, at the charge -1", "what_changes": "its partner (a small v is a vacancy)", "about": "These values are gathered from the members' own records, and the series may have further members that aren't given here. A pair of members is compared in the methods that have both. The methods disagree on it if two put it in opposite orders, each by more than any stated margin, and it's otherwise too close to tell if one is within that margin. Signs are counted likewise. A percentage is null where the mean size is within the margin. Agreement between methods doesn't show that they're right.", "quantities": [{"quantity": "the principal hyperfine coupling of ²⁷Al, for the shell and along the axis where it's largest in HSE06, in MHz", "methods_and_checks": ["These are calculated by DFT in VASP, in HSE06, a dielectric-dependent PBE0, r²SCAN and PBEsol, all at HSE06's static structure, with no spin–orbit coupling. Even in the hybrids, a small isotropic part can be off by tens of per cent or more for that reason, as each record's tests on radicals show. Each cell has one k-point. For the same spin density a coupling goes as 1/S. Against measured couplings, HSE06's median error in size was 7% for nuclei other than transition-metal guests' own, which passed our check, and 39% for those, which missed it: d³ and d⁵ ions were too small, and the d⁷ and d⁸ ions of Co, Ni and Cu too large."], "members": [{"member": "Be_Al, S = 1/2", "HSE06": -26.7, "DD-PBE0": -26.5, "r²SCAN": -25.1, "PBEsol": -19.2}, {"member": "C_N, S = 1/2", "HSE06": -27.9, "DD-PBE0": -27.7, "r²SCAN": -29.0, "PBEsol": -22.3}, {"member": "Ca_Al, S = 1/2", "HSE06": -29.4, "DD-PBE0": -29.2, "r²SCAN": -27.8, "PBEsol": -20.3}, {"member": "Ge_Al, S = 1/2", "note": "never the lowest charge. In PBEsol this coupling differs between the one k-point and a mesh by 19% of the larger.", "HSE06": 26.7, "DD-PBE0": 26.9, "r²SCAN": 27.0, "PBEsol": 27.4}, {"member": "H_i, S = 1/2", "note": "never the lowest charge", "HSE06": 45.1, "DD-PBE0": 45.6, "r²SCAN": 48.5}, {"member": "Hf_Al, S = 1/2", "note": "In PBEsol this coupling differs between the one k-point and a mesh by 14% of the larger.", "HSE06": 40.0, "DD-PBE0": 40.2, "r²SCAN": 41.4, "PBEsol": 47.1}, {"member": "Li_Al, S = 1", "HSE06": -14.7, "DD-PBE0": -14.6, "r²SCAN": -14.4, "PBEsol": -11.3}, {"member": "Mg_Al, S = 1/2", "HSE06": -25.3, "DD-PBE0": -25.1, "r²SCAN": -23.6, "PBEsol": -17.4}, {"member": "Ti_Al, S = 1/2", "note": "the PAW file's error in its metal's a is large", "HSE06": 15.3, "DD-PBE0": 15.5, "r²SCAN": 16.7, "PBEsol": 18.6}, {"member": "Zn_Al, S = 1/2", "HSE06": -23.2, "DD-PBE0": -23.0, "r²SCAN": -21.1, "PBEsol": -15.8}, {"member": "Zr_Al, S = 1/2", "note": "a small coupling of Zr is rough; the PAW file's error in its metal's a is large", "HSE06": 16.4, "DD-PBE0": 16.5, "r²SCAN": 18.1, "PBEsol": 17.8}, {"member": "v_Al, S = 3/2", "note": "another state is close", "HSE06": -9.88, "DD-PBE0": -9.8, "r²SCAN": -10.1, "PBEsol": -8.44}, {"member": "v_N, S = 1/2", "HSE06": 336.0, "DD-PBE0": 334.0, "r²SCAN": 336.0, "PBEsol": 297.0}]}, {"quantity": "the principal hyperfine coupling of ¹⁴N, for the shell and along the axis where it's largest in HSE06, in MHz", "methods_and_checks": ["These are calculated by DFT in VASP, in HSE06, a dielectric-dependent PBE0, r²SCAN and PBEsol, all at HSE06's static structure, with no spin–orbit coupling. Even in the hybrids, a small isotropic part can be off by tens of per cent or more for that reason, as each record's tests on radicals show. Each cell has one k-point. For the same spin density a coupling goes as 1/S. Against measured couplings, HSE06's median error in size was 7% for nuclei other than transition-metal guests' own, which passed our check, and 39% for those, which missed it: d³ and d⁵ ions were too small, and the d⁷ and d⁸ ions of Co, Ni and Cu too large."], "members": [{"member": "Be_Al, S = 1/2", "HSE06": 79.2, "DD-PBE0": 78.3, "r²SCAN": 93.1, "PBEsol": 57.8}, {"member": "C_N, S = 1/2", "HSE06": 9.77, "DD-PBE0": 9.72, "r²SCAN": 10.8, "PBEsol": 8.9}, {"member": "Ca_Al, S = 1/2", "HSE06": 94.2, "DD-PBE0": 93.3, "r²SCAN": 108.0, "PBEsol": 67.7}, {"member": "Ge_Al, S = 1/2", "note": "never the lowest charge", "HSE06": 89.7, "DD-PBE0": 89.8, "r²SCAN": 92.6, "PBEsol": 81.6}, {"member": "H_i, S = 1/2", "note": "never the lowest charge", "HSE06": 26.8, "DD-PBE0": 26.7, "r²SCAN": 29.1, "PBEsol": 23.9}, {"member": "Hf_Al, S = 1/2", "note": "In PBEsol this coupling differs between the one k-point and a mesh by 19% of the larger.", "HSE06": 27.5, "DD-PBE0": 27.6, "r²SCAN": 30.8, "PBEsol": 29.1}, {"member": "Li_Al, S = 1", "HSE06": 45.8, "DD-PBE0": 45.4, "r²SCAN": 54.2, "PBEsol": 32.4}, {"member": "Mg_Al, S = 1/2", "HSE06": 76.8, "DD-PBE0": 75.8, "r²SCAN": 88.2, "PBEsol": 53.9}, {"member": "Ti_Al, S = 1/2", "note": "the PAW file's error in its metal's a is large", "HSE06": -4.48, "DD-PBE0": -4.43, "r²SCAN": -4.79, "PBEsol": -3.85}, {"member": "Zn_Al, S = 1/2", "HSE06": 72.2, "DD-PBE0": 71.2, "r²SCAN": 80.4, "PBEsol": 48.7}, {"member": "Zr_Al, S = 1/2", "note": "a small coupling of Zr is rough; the PAW file's error in its metal's a is large", "HSE06": -4.41, "DD-PBE0": -4.33, "r²SCAN": -2.05, "PBEsol": -4.09}, {"member": "v_Al, S = 3/2", "note": "another state is close", "HSE06": 34.4, "DD-PBE0": 34.1, "r²SCAN": 40.9, "PBEsol": 27.5}, {"member": "v_N, S = 1/2", "HSE06": 26.3, "DD-PBE0": 26.2, "r²SCAN": 27.3, "PBEsol": 24.6}], "agreement": {"margin": 1.0, "all methods": {"on_each_member's_sign": {"agree": 13, "disagree": 0}, "on_each_pair's_order": {"agree": 72, "disagree": 2, "too_close_to_tell": 4}}, "DD-PBE0 against HSE06": {"on_each_member's_sign": {"agree": 13, "disagree": 0}, "on_each_pair's_order": {"agree": 75, "disagree": 0, "too_close_to_tell": 3}, "mean_difference": -0.34, "mean_absolute_difference_as_percent_of_the_mean_size": 0.9, "mean_absolute_difference_in_changes_between_members_as_percent_of_their_mean_size": 1.2}, "r²SCAN against HSE06": {"on_each_member's_sign": {"agree": 13, "disagree": 0}, "on_each_pair's_order": {"agree": 74, "disagree": 0, "too_close_to_tell": 4}, "mean_difference": 5.75, "mean_absolute_difference_as_percent_of_the_mean_size": 12.7, "mean_absolute_difference_in_changes_between_members_as_percent_of_their_mean_size": 14.0}, "PBEsol against HSE06": {"on_each_member's_sign": {"agree": 13, "disagree": 0}, "on_each_pair's_order": {"agree": 73, "disagree": 2, "too_close_to_tell": 3}, "mean_difference": -9.66, "mean_absolute_difference_as_percent_of_the_mean_size": 22.1, "mean_absolute_difference_in_changes_between_members_as_percent_of_their_mean_size": 29.5}}}]}